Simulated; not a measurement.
{"series": "The wires of Ni2Al3 (D513) along [2-1-10]", "what_changes": "the diameter, and with it the cross-section's shape and any surplus element", "about": "These values are gathered from the members' own records, and the series may have further members that aren't given here. A pair of members is compared in the methods that have both. The methods disagree on it if two put it in opposite orders, each by more than any stated margin, and it's otherwise too close to tell if one is within that margin. Signs are counted likewise. A percentage is null where the mean size is within the margin. Agreement between methods doesn't show that they're right.", "quantities": [{"quantity": "the ballistic conductance per area along [2-1-10], in 1/(fΩ m²)", "methods_and_checks": ["Plane-wave DFT in VASP, for perfect, free-standing cuts through the crystal, relaxed in r²SCAN in their shortest repeat, and scaled to each other method's lattice. Sizes are nominal. The ballistic conductance counts the open channels at 300 K, and isn't a resistivity. It hasn't been checked against measurements."], "members": [{"member": "0.46 nm, of Al3Ni2", "r²SCAN": 1.38, "PBEsol": 1.38, "RPBE": 1.33}, {"member": "0.66 nm, of Al6Ni4", "r²SCAN": 1.05, "PBEsol": 0.979, "RPBE": 0.914}, {"member": "0.85 nm, of Al10Ni7", "r²SCAN": 0.424, "PBEsol": 0.472, "RPBE": 0.478}, {"member": "1.08 nm, of Al16Ni11", "r²SCAN": 0.523, "PBEsol": 0.532, "RPBE": 0.509}, {"member": "1.15 nm, of Al19Ni12", "r²SCAN": 0.419, "PBEsol": 0.446, "RPBE": 0.441}], "agreement": {"margin": 0.02, "all methods": {"on_each_member's_sign": {"agree": 5, "disagree": 0}, "on_each_pair's_order": {"agree": 9, "disagree": 0, "too_close_to_tell": 1}}, "PBEsol against r²SCAN": {"on_each_member's_sign": {"agree": 5, "disagree": 0}, "on_each_pair's_order": {"agree": 9, "disagree": 0, "too_close_to_tell": 1}, "mean_difference": 0.0026, "mean_absolute_difference_as_percent_of_the_mean_size": 4.1, "mean_absolute_difference_in_changes_between_members_as_percent_of_their_mean_size": 10.4}, "RPBE against r²SCAN": {"on_each_member's_sign": {"agree": 5, "disagree": 0}, "on_each_pair's_order": {"agree": 9, "disagree": 0, "too_close_to_tell": 1}, "mean_difference": -0.0248, "mean_absolute_difference_as_percent_of_the_mean_size": 7.3, "mean_absolute_difference_in_changes_between_members_as_percent_of_their_mean_size": 17.7}}}, {"quantity": "the excess energy over the bulk and any surplus element, for the nominal surface, in J/m²", "methods_and_checks": ["Plane-wave DFT in VASP, for perfect, free-standing cuts through the crystal, relaxed in r²SCAN in their shortest repeat, and scaled to each other method's lattice. Sizes are nominal. The ballistic conductance counts the open channels at 300 K, and isn't a resistivity. It hasn't been checked against measurements."], "members": [{"member": "0.46 nm, of Al3Ni2", "r²SCAN": 2.16, "PBEsol": 2.16, "RPBE": 1.75}, {"member": "0.66 nm, of Al6Ni4", "r²SCAN": 2.21, "PBEsol": 2.21, "RPBE": 1.82}, {"member": "0.85 nm, of Al10Ni7", "r²SCAN": 2.2, "PBEsol": 2.2, "RPBE": 1.79}, {"member": "1.08 nm, of Al16Ni11", "r²SCAN": 2.14, "PBEsol": 2.14, "RPBE": 1.75}, {"member": "1.15 nm, of Al19Ni12", "r²SCAN": 2.18, "PBEsol": 2.17, "RPBE": 1.8}], "agreement": {"margin": 0.03, "all methods": {"on_each_member's_sign": {"agree": 5, "disagree": 0}, "on_each_pair's_order": {"agree": 4, "disagree": 0, "too_close_to_tell": 6}}, "PBEsol against r²SCAN": {"on_each_member's_sign": {"agree": 5, "disagree": 0}, "on_each_pair's_order": {"agree": 4, "disagree": 0, "too_close_to_tell": 6}, "mean_difference": -0.002, "mean_absolute_difference_as_percent_of_the_mean_size": 0.1, "mean_absolute_difference_in_changes_between_members_as_percent_of_their_mean_size": 11.1}, "RPBE against r²SCAN": {"on_each_member's_sign": {"agree": 5, "disagree": 0}, "on_each_pair's_order": {"agree": 5, "disagree": 0, "too_close_to_tell": 5}, "mean_difference": -0.396, "mean_absolute_difference_as_percent_of_the_mean_size": 18.2, "mean_absolute_difference_in_changes_between_members_as_percent_of_their_mean_size": 44.4}}}]}